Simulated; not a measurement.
{"formula": "Ca3Ir3Si8", "space_group": "F-43m", "property": "orbital make-up of the electronic states", "method": {"name": "r²SCAN, with Löwdin's projections of the states", "program": "our DFT code", "known_error": "In our tests on 61 crystals, our DFT code and VASP agreed within 0.05 eV on a centre and 1 point on a share nine times in ten, but another choice of orbitals often changes a share by 10 to 60% of itself, and typically moves a centre by 0.1 eV, or by 0.3 for an early metal's d and 0.7 for a metal's p."}, "notes": ["Our DFT code projects the states on free atoms' orbitals, made orthogonal by Löwdin's method, and our own script averages over energy, so counts and shares are approximate.", "A shell's centre is the mean energy of the middle 80% of its filled states, over all its element's atoms, and its marks are the means around their 10% and 90% points. Its count includes its share of the bonds, so a formally empty shell has one too.", "Energies are from the Fermi level, and states are counted down to −12 eV, or −17 for Si 3p. A shell may have gaps between its marks, so its centre is a mean and needn't be a level. Weight in a distant band can pull a mark far out, and the centre too.", "Densities of states are of both spins, and are converged to about 5%, except beside narrow peaks and in dips. Those at the Fermi level are averaged over about 0.1 eV, so beside a steep edge they take in its tail.", "The rest of the states lies in shells that aren't named, such as most elements' outer s, or in no orbital, as between the atoms. Most metals' empty p shells aren't projected on, so their neighbours' counts and shares take in part of that weight.", "The empty d shell of Ca is projected on for the shares, and not for the counts.", "The d shell of Ca is wide enough to take in part of the neighbours' states, so its weight at the Fermi level can be too high.", "These states are calculated without spin–orbit coupling, which would split Ir 5d.", "The remaining notes are on the crystal's structure and ground state.", "r²SCAN can give a metal moments that are too large, or that the real one lacks, and can choose the wrong order."], "caution": "The crystal's structure or ground state is in some doubt; see the notes after the results.", "structure": {"cell": {"a": 12.544}, "sites": [["Ca", "4a", 0, 0, 0], ["Ca", "4c", 0.25, 0.25, 0.25], ["Ca", "16e", 0.649, 0.649, 0.649], ["Ir", "24f", 0.255, 0, 0], ["Si", "16e", 0.4266, 0.4266, 0.4266], ["Si", "48h", 0.1771, 0.1771, 0.0332]], "relaxed_in": "r²SCAN", "starting_structure": "a guess, made by putting other elements into another crystal's structure, and relaxing or resizing it with learned potentials"}, "values": {"filled_shells": {"Ir 5d": {"electrons_per_atom": 8.2, "centre_eV": -3.17, "lower_mark_eV": -5.6, "upper_mark_eV": -1.2}, "Si 3p": {"electrons_per_atom": 2.9, "centre_eV": -3.6, "lower_mark_eV": -8.2, "upper_mark_eV": -0.6}}, "states_at_the_fermi_level_per_eV_per_atom": 0.3, "mean_states_per_eV_per_atom_in_ranges_from_the_fermi_level": {"−1.5 to 0 eV": 0.57, "−0.3 to 0 eV": 0.61, "0 to 0.3 eV": 0.12, "0 to 1.5 eV": 0.26}, "shares_at_the_fermi_level_percent": {"Si 3p": 50, "Ca 3d": 17, "Ir 5d": 16, "the rest": 17}, "states_at_the_fermi_level_per_eV_per_atom_of_its_element": {"Ca 3d": 0.24, "Ir 5d": 0.22, "Si 3p": 0.26}}, "ground_state": {"method": "r²SCAN", "program": "our DFT code", "energy_above_hull_meV_per_atom": 98, "magnetic_order": "ferromagnetic", "kind_of_order_is_decided_in_this_method": false}, "notes_on_the_results": {"notes": ["Within 1.5 eV of the Fermi level the density of states, per eV and atom and averaged over about 0.1 eV, is highest (0.89) at −1.30 eV. It stays above half of that from −1.93 to −0.93 eV, which reaches beyond those 1.5 eV. Unaveraged, it is under 0.002, as in a gap or a very light band, from about +0.20 to +0.70 eV.", "The remaining notes are on the crystal's structure and ground state.", "The magnetic order is undecided, since a rougher run with opposed spins, which are slight within the atomic spheres, ended near or below parallel spins and wasn't followed up.", "The ground state's Fermi level lies about 0.2 eV below a gap of about 0.5 eV, with 1 hole between them for every 28 atoms.", "Spin–orbit coupling takes the ground state's density of states at the Fermi level from 0.30 to 0.36 per eV per atom."]}, "run_times": {"this_property": ["Our DFT code, r²SCAN single point with density of states, 2 runs (28 atoms, 5×5×5 k-mesh, 9×9×9 k-mesh for the density of states, spin-polarised): 2.7 to 2.8 min each on 16 vCPUs (Intel Xeon).", "Of these, the runs added for the analysis of the shells (methods run: r²SCAN) used 45 vCPU-minutes.", "Of these, the runs added for the analysis of the Fermi level (methods run: r²SCAN) used 43 vCPU-minutes.", "A calculation may also rest on runs that weren't added for it."]}}